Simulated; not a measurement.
{"formula": "Ti3CrIr2", "space_group": "Cmmm", "property": "orbital make-up of the electronic states", "method": {"name": "r²SCAN, with Löwdin's projections of the states", "program": "our DFT code", "known_error": "In our tests on 61 crystals, our DFT code and VASP agreed within 0.05 eV on a centre and 1 point on a share nine times in ten, but another choice of orbitals often changes a share by 10 to 60% of itself, and typically moves a centre by 0.1 eV, or by 0.3 for an early metal's d and 0.7 for a metal's p."}, "notes": ["Our DFT code projects the states on free atoms' orbitals, made orthogonal by Löwdin's method, and our own script averages over energy, so counts and shares are approximate.", "A shell's centre is the mean energy of the middle 80% of its filled states, over all its element's atoms, and its marks are the means around their 10% and 90% points. Its count includes its share of the bonds, so a formally empty shell has one too.", "Energies are from the Fermi level, and states are counted down to −12 eV, or −17 for Ti 3d and Cr 3d. A shell may have gaps between its marks, so its centre is a mean and needn't be a level. Weight in a distant band can pull a mark far out, and the centre too.", "Densities of states are of both spins, and are converged to about 5%, except beside narrow peaks and in dips. Those at the Fermi level are averaged over about 0.1 eV, so beside a steep edge they take in its tail.", "The rest of the states lies in shells that aren't named, such as most elements' outer s, or in no orbital, as between the atoms. Most metals' empty p shells aren't projected on, so their neighbours' counts and shares take in part of that weight.", "These states are calculated without spin–orbit coupling, which would split Ir 5d."], "structure": {"cell": {"a": 4.371, "b": 12.94, "c": 3.044}, "sites": [["Ti", "2a", 0, 0, 0], ["Ti", "4i", 0, 0.3417, 0], ["Cr", "2c", 0.5, 0, 0.5], ["Ir", "4j", 0, 0.1674, 0.5]], "relaxed_in": "r²SCAN", "starting_structure": "a guess, made by putting other elements into another crystal's structure, and relaxing or resizing it with learned potentials"}, "values": {"filled_shells": {"Ti 3d": {"electrons_per_atom": 2.8, "centre_eV": -2.57, "lower_mark_eV": -5.1, "upper_mark_eV": -0.7}, "Cr 3d": {"electrons_per_atom": 5.3, "centre_eV": -1.35, "lower_mark_eV": -3.4, "upper_mark_eV": -0.5}, "Ir 5d": {"electrons_per_atom": 7.9, "centre_eV": -3.96, "lower_mark_eV": -5.4, "upper_mark_eV": -2.4}}, "states_at_the_fermi_level_per_eV_per_atom": 0.25, "mean_states_per_eV_per_atom_in_ranges_from_the_fermi_level": {"−1.5 to 0 eV": 0.84, "−0.3 to 0 eV": 0.3, "0 to 0.3 eV": 0.32, "0 to 1.5 eV": 1.14}, "shares_at_the_fermi_level_percent": {"Ti 3d": 45, "Cr 3d": 26, "Ir 5d": 12, "the rest": 17}, "states_at_the_fermi_level_per_eV_per_atom_of_its_element": {"Ti 3d": 0.22, "Cr 3d": 0.39, "Ir 5d": 0.092}}, "ground_state": {"method": "r²SCAN", "program": "our DFT code", "energy_above_hull_meV_per_atom": 0, "magnetic_order": "none"}, "notes_on_the_results": {"notes": ["Within 1.5 eV of the Fermi level the density of states, per eV and atom and averaged over about 0.1 eV, is highest (1.76) at +1.45 eV. Within 1.5 eV of the Fermi level it is lowest (0.22) at −0.05 eV."]}, "run_times": {"this_property": ["Our DFT code, r²SCAN single point with density of states (6 atoms, 972 k-points, 5,632-point k-mesh for the density of states): 28 s on 16 vCPUs (AMD EPYC)."]}}